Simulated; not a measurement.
{"formula": "Zr3Mn2Al", "space_group": "P4/mmm", "property": "orbital make-up of the electronic states", "method": {"name": "r²SCAN, with Löwdin's projections of the states", "program": "our DFT code", "known_error": "In our tests on 61 crystals, our DFT code and VASP agreed within 0.05 eV on a centre and 1 point on a share nine times in ten, but another choice of orbitals often changes a share by 10 to 60% of itself, and typically moves a centre by 0.1 eV, or by 0.3 for an early metal's d and 0.7 for a metal's p."}, "notes": ["Our DFT code projects the states on free atoms' orbitals, made orthogonal by Löwdin's method, and our own script averages over energy, so counts and shares are approximate.", "A shell's centre is the mean energy of the middle 80% of its filled states, over all its element's atoms, and its marks are the means around their 10% and 90% points. Its count includes its share of the bonds, so a formally empty shell has one too.", "Energies are from the Fermi level, and states are counted down to −12 eV, or −17 for Zr 4d and Al 3p. A shell may have gaps between its marks, so its centre is a mean and needn't be a level. Weight in a distant band can pull a mark far out, and the centre too.", "Densities of states are of both spins, and are converged to about 5%, except beside narrow peaks and in dips. Those at the Fermi level are averaged over about 0.1 eV, so beside a steep edge they take in its tail.", "The rest of the states lies in shells that aren't named, such as most elements' outer s, or in no orbital, as between the atoms. Most metals' empty p shells aren't projected on, so their neighbours' counts and shares take in part of that weight.", "The remaining notes are on the crystal's structure and ground state.", "r²SCAN can give a metal moments that are too large, or that the real one lacks, and can choose the wrong order.", "r²SCAN's large moments on Mn made several metals' volumes over 5% too large in our tests."], "caution": "The crystal's structure or ground state is in some doubt; see the notes after the results.", "structure": {"cell": {"a": 3.068, "c": 12.122}, "sites": [["Zr", "1a", 0, 0, 0], ["Zr", "2g", 0, 0, 0.3314], ["Mn", "2h", 0.5, 0.5, 0.1654], ["Al", "1d", 0.5, 0.5, 0.5]], "relaxed_in": "r²SCAN", "starting_structure": "a guess, made by putting other elements into a known structure and scaling its cell"}, "values": {"filled_shells": {"Zr 4d": {"electrons_per_atom": 3.3, "centre_eV": -1.6, "lower_mark_eV": -3.7, "upper_mark_eV": -0.3}, "Mn 3d": {"electrons_per_atom": 5.6, "centre_eV": -2.53, "lower_mark_eV": -3.5, "upper_mark_eV": -0.8}, "Al 3p": {"electrons_per_atom": 2.3, "centre_eV": -2.61, "lower_mark_eV": -5.8, "upper_mark_eV": -0.7}}, "states_at_the_fermi_level_per_eV_per_atom": 0.67, "mean_states_per_eV_per_atom_in_ranges_from_the_fermi_level": {"−1.5 to 0 eV": 1.0, "−0.3 to 0 eV": 0.9, "0 to 0.3 eV": 0.63, "0 to 1.5 eV": 0.85}, "shares_at_the_fermi_level_percent": {"Zr 4d": 66, "Mn 3d": 16, "Al 3p": 4, "the rest": 15}, "states_at_the_fermi_level_per_eV_per_atom_of_its_element": {"Zr 4d": 0.87, "Mn 3d": 0.31, "Al 3p": 0.14}}, "ground_state": {"method": "r²SCAN", "program": "our DFT code", "energy_above_hull_meV_per_atom": 112, "magnetic_order": "antiferromagnetic"}, "notes_on_the_results": {"notes": ["Within 1.5 eV of the Fermi level the density of states, per eV and atom and averaged over about 0.1 eV, is highest (1.78) at the upper end of that range. Within 1.5 eV of the Fermi level it is lowest (0.48) at +0.50 eV.", "The remaining notes are on the crystal's structure and ground state.", "The crystal's relaxation moved far from the starting structure."]}, "run_times": {"this_property": ["Our DFT code, r²SCAN single point with density of states (6 atoms, 432 k-points, 2,646-point k-mesh for the density of states, spin-polarised): 40 s on 16 vCPUs (AMD EPYC)."]}}